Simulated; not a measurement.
{"material": "amorphous Si₅₂La₃₅Y₁₃ oxynitride with 6% N", "family": "silicate, aluminate and oxynitride glasses", "design": {"Al": 0, "Mg": 0, "Sr": 0, "La": 35, "Y": 13, "Sc": 0, "Ta": 0, "Ti": 0, "nitrogen": 6}, "nominal_atomic_percent": {"Si": 19.2, "La": 12.92, "Y": 4.8, "O": 59.3, "N": 3.79}, "method": "One small cell of this glass, which a learned potential quenched from the melt. r²SCAN in the DFT code relaxed the atoms without spin, in a cell whose volume the potential had set, and HSE06 was run on the result. A gap lies between a cell's highest filled and lowest empty levels at Γ, so tail and defect states count. The formation energy is from the elements' crystals and O₂ and N₂ molecules, with no correction. The quench is many orders of magnitude faster than any real melt's, and the glass has no hydrogen or pores, so a deposited film may be denser or lighter. This composition may crystallise, unmix or lose nitrogen when it is really melted.", "check_against_measurements": "None of these values has been checked against measurements.", "atoms_in_the_cell": {"La": 11, "N": 3, "O": 48, "Si": 15, "Y": 4}, "shows_crystalline_order": false, "formation_energy_ev_per_atom": -3.243, "r2scan_gap_ev": 4.24, "hse06_gap_ev": 5.317, "relaxation": {"converged": true, "steps": 6, "energy_change_ev": -0.096, "largest_force_left_ev_per_angstrom": 0.044}, "structure_from_the_learned_potential": {"cubic_cell_side_angstrom": 10.528, "positions_angstrom": {"La": [[8.329, 8.914, 4.695], [4.515, 0.0, 4.05], [9.204, 9.48, 8.803], [1.401, 7.831, 6.643], [5.775, 1.311, 9.689], [8.431, 6.166, 1.472], [1.188, 1.65, 6.533], [3.813, 4.236, 8.455], [8.905, 4.438, 4.779], [4.184, 3.898, 1.758], [3.273, 7.79, 10.503]], "N": [[5.701, 8.685, 2.578], [7.079, 7.442, 8.085], [0.945, 3.313, 4.445]], "O": [[3.637, 6.858, 2.183], [9.214, 10.517, 6.307], [7.811, 6.728, 5.485], [1.396, 6.83, 8.886], [0.967, 9.976, 7.888], [7.891, 1.126, 8.271], [5.768, 2.876, 7.64], [2.256, 4.12, 10.3], [7.346, 5.276, 9.876], [7.249, 1.774, 5.67], [0.428, 2.923, 1.452], [2.226, 3.802, 6.734], [9.57, 7.78, 7.073], [4.862, 6.325, 9.3], [1.133, 7.134, 0.906], [3.994, 8.067, 4.619], [0.054, 2.773, 9.392], [0.263, 0.377, 3.255], [7.343, 9.998, 0.54], [4.658, 5.92, 6.426], [2.188, 10.453, 5.163], [1.989, 4.699, 2.471], [2.225, 9.933, 10.152], [5.813, 2.162, 2.147], [4.946, 9.551, 0.016], [6.207, 9.477, 5.52], [6.585, 7.489, 0.328], [4.715, 3.152, 10.252], [3.618, 4.406, 4.556], [1.537, 5.919, 5.234], [0.603, 8.476, 4.408], [9.776, 5.972, 3.237], [2.366, 9.587, 2.656], [9.481, 7.476, 10.061], [4.616, 1.803, 5.427], [9.883, 10.44, 0.478], [8.713, 8.912, 2.403], [8.727, 5.18, 7.306], [5.508, 6.069, 3.763], [2.62, 2.153, 2.426], [7.906, 3.85, 2.554], [8.264, 1.128, 2.347], [3.02, 1.117, 8.205], [3.384, 8.913, 7.933], [6.142, 4.018, 5.249], [7.591, 2.529, 0.198], [10.307, 5.095, 10.437], [9.42, 2.613, 6.744]], "Si": [[4.987, 5.169, 5.046], [4.706, 7.478, 3.26], [2.475, 10.18, 8.557], [8.414, 1.323, 6.721], [0.732, 3.699, 10.503], [0.342, 6.66, 10.097], [6.108, 8.953, 0.971], [8.284, 6.725, 7.069], [8.671, 10.285, 1.545], [2.065, 4.38, 5.218], [1.407, 3.222, 2.813], [7.398, 2.464, 1.834], [6.487, 6.578, 9.427], [1.315, 9.875, 3.904], [5.859, 2.569, 6.049]], "Y": [[1.31, 0.574, 1.29], [1.345, 6.741, 3.056], [8.579, 3.566, 8.885], [5.197, 8.049, 6.733]]}}, "structure_relaxed_by_dft": {"cubic_cell_side_angstrom": 10.528, "positions_angstrom": {"La": [[8.353, 8.946, 4.702], [4.54, 0.02, 4.032], [9.185, 9.489, 8.811], [1.397, 7.845, 6.627], [5.791, 1.302, 9.72], [8.426, 6.108, 1.462], [1.166, 1.637, 6.499], [3.814, 4.233, 8.449], [8.89, 4.452, 4.811], [4.189, 3.905, 1.752], [3.251, 7.834, 10.514]], "N": [[5.735, 8.671, 2.584], [7.066, 7.435, 8.083], [0.946, 3.308, 4.446]], "O": [[3.65, 6.857, 2.178], [9.227, 0.052, 6.301], [7.802, 6.743, 5.495], [1.403, 6.814, 8.886], [0.946, 9.968, 7.906], [7.884, 1.135, 8.273], [5.731, 2.878, 7.638], [2.266, 4.108, 10.319], [7.311, 5.25, 9.864], [7.224, 1.77, 5.684], [0.431, 2.919, 1.466], [2.201, 3.801, 6.742], [9.555, 7.829, 7.037], [4.843, 6.337, 9.316], [1.11, 7.147, 0.91], [4.014, 8.075, 4.608], [0.069, 2.77, 9.392], [0.276, 0.366, 3.252], [7.368, 9.968, 0.536], [4.661, 5.92, 6.432], [2.193, 10.443, 5.141], [1.991, 4.707, 2.451], [2.284, 9.99, 10.149], [5.817, 2.084, 2.113], [4.981, 9.537, 0.021], [6.224, 9.5, 5.54], [6.6, 7.454, 0.34], [4.709, 3.126, 10.241], [3.601, 4.41, 4.555], [1.537, 5.92, 5.226], [0.628, 8.475, 4.398], [9.759, 5.941, 3.243], [2.373, 9.578, 2.621], [9.48, 7.454, 10.022], [4.588, 1.801, 5.428], [9.883, 10.453, 0.474], [8.757, 8.896, 2.411], [8.77, 5.224, 7.339], [5.502, 6.062, 3.774], [2.63, 2.167, 2.44], [7.88, 3.817, 2.577], [8.248, 1.08, 2.371], [2.967, 1.146, 8.15], [3.371, 8.94, 7.929], [6.12, 4.016, 5.257], [7.632, 2.524, 0.214], [10.307, 5.088, 10.449], [9.38, 2.659, 6.759]], "Si": [[4.969, 5.168, 5.051], [4.723, 7.475, 3.253], [2.46, 10.208, 8.545], [8.4, 1.358, 6.731], [0.737, 3.694, 10.519], [0.345, 6.655, 10.096], [6.139, 8.923, 0.973], [8.284, 6.748, 7.073], [8.688, 10.257, 1.551], [2.057, 4.379, 5.23], [1.416, 3.239, 2.815], [7.403, 2.424, 1.842], [6.47, 6.569, 9.429], [1.338, 9.863, 3.876], [5.828, 2.564, 6.048]], "Y": [[1.305, 0.589, 1.291], [1.353, 6.735, 3.056], [8.592, 3.566, 8.884], [5.204, 8.069, 6.721]]}}, "run_times": ["a learned potential's quench at 7 K/ps in LAMMPS, 4 melts to a run, 4 runs (398 to 401 atoms): 3,393 to 3,418 s each on 4 vCPUs (AMD EPYC).", "a learned potential's quench of 6 small cells in LAMMPS (81 atoms): 161 s on 4 vCPUs (Intel Xeon).", "r²SCAN relaxation, 6 runs (76 to 84 atoms): 32 to 103 s each on 16 vCPUs (AMD EPYC, Intel Xeon).", "r²SCAN single point, 6 runs (76 to 84 atoms): 6 to 20 s each on 16 vCPUs (AMD EPYC, Intel Xeon).", "HSE06 single point, 6 runs (76 to 84 atoms): 15 to 30 s each on 16 vCPUs (AMD EPYC, Intel Xeon)."]}